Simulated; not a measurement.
{"formula": "Fr3Sb2Br9", "space_group": "P-3m1", "property": "relaxed structure and formation energy", "method": {"name": "r²SCAN+rVV10", "program": "dft", "known_error": "On compounds with a large volume per atom in our tests, it missed measured formation enthalpies by 0.06 eV per atom and volumes by 1.7% on average."}, "notes": ["A learned potential took the relaxation's first steps, and DFT finished it. No distortion of lower symmetry was looked for, except any that an order of spins or orbitals brings, so the crystal may be unstable against one.", "The values with spin–orbit coupling rest on a further run, with no atom moved. All the others leave it out.", "The hull is built from a list of measured and predicted phases of these elements, in the same method. Most of those were relaxed by a learned potential and then loosely by DFT, which in a few left the potential's cell as it was.", "A label such as Fr1 counts that element's sites, in the structure's order.", "Nearly all the compounds of Fr from which the hull is built are copies of like elements' compounds, so a missing competing phase is likelier than usual.", "Francium has no stable isotope, so this crystal is radioactive.", "The gap of a halide in r²SCAN+rVV10 is typically 25 to 35% too narrow, by our tests.", "With spin–orbit coupling a gap in r²SCAN+rVV10 is usually too narrow, so it needn't be nearer the real one than the gap without."], "structure": {"cell": {"a": 7.884, "c": 9.717}, "sites": [["Fr", "1a", 0, 0, 0], ["Fr", "2d", "1/3", "2/3", 0.33], ["Sb", "2d", "1/3", "2/3", 0.8099], ["Br", "3e", 0.5, 0, 0], ["Br", "6i", 0.1688, 0.8312, 0.6616]], "relaxed_in": "r²SCAN+rVV10", "before_relaxation": {"source": "a guess, made by putting other elements into another crystal's structure, with its cell estimated from like compounds, by learned potentials and a fit to DFT's volumes", "space_group": "P-3m1", "cell": {"a": 8.09, "c": 9.884}, "sites": [["Fr", "1a", 0, 0, 0], ["Fr", "2d", "1/3", "2/3", 0.338], ["Sb", "2d", "1/3", "2/3", 0.8137], ["Br", "3e", 0.5, 0, 0], ["Br", "6i", 0.1717, 0.8283, 0.6647]]}}, "values": {"formation_energy_eV_per_atom": -1.331, "energy_above_hull_meV_per_atom": 0, "band_gap_eV": 2.05, "gap_is_direct": true, "least_direct_gap_eV": 2.05, "density_g_per_cm3": 5.18, "volume_Å3_per_atom": 37.36, "magnetic_order": "none", "formation_energy_with_spin_orbit_eV_per_atom": -1.324, "band_gap_with_spin_orbit_eV": 1.92, "least_direct_gap_with_spin_orbit_eV": 1.94, "dimensions_of_bonding": 3, "is_polar": false, "nearest_neighbours_Å": {"Sb–Br": 2.67, "Fr–Br": 3.93}, "neighbours": {"Fr1": "12 Br (6 at 3.94 and 6 at 4.02 Å) [FrBr₁₂ cuboctahedron]", "Fr2": "12 Br (6 at 3.93 and 6 at 3.94 Å) [FrBr₁₂ cuboctahedron]", "Sb": "6 Br (3 at 2.67 and 3 at 2.93 Å) [SbBr₆ octahedron, angles 85 to 94°]", "Br1": "2 Sb at 2.93 Å (180° apart) and 4 Fr (2 at 3.93 and 2 at 3.94 Å)", "Br2": "1 Sb at 2.67 Å and 4 Fr (1 at 3.93, 2 at 3.94 and 1 at 4.02 Å)"}, "lowest_mixture_of_other_formulas": [{"formula": "Fr2SbBr5", "space_group": "I4mm", "share_of_atoms": 0.571, "formation_energy_eV_per_atom": -1.379, "structure_is_by_analogy": true}, {"formula": "FrSbBr4", "space_group": "P2_1/c", "share_of_atoms": 0.429, "formation_energy_eV_per_atom": -1.143, "structure_is_by_analogy": true}], "energy_above_that_mixture_meV_per_atom": -52}, "notes_on_the_results": {"notes": ["Through its 6 Br, Sb shares corners with 3 Sb (Sb–Br–Sb 180°). That count leaves out Fr.", "The formation energy is relative to bcc Fr (a calculated form, as the solid has never been made), rhombohedral Sb and solid Br₂.", "Another structure of this formula, one built by analogy with a form of Cs₃Sb₂I₉, in space group P6_3/mmc, lies 3 meV per atom above the crystal, which counts as a tie, and its volume is about 2% smaller.", "The relaxed crystal is itself among the listed phases, one built by analogy with a form of Cs₃Sb₂Br₉.", "No moments survive from a start with parallel spins.", "The band gap is direct, at Γ."]}, "run_times": {"relaxation_and_ground_state": ["The learned potential PET-MAD, first guess at the structure, which DFT may not use (14 atoms): 11 s on 4 vCPUs (AMD EPYC).", "r²SCAN+rVV10 single point, 2 runs (14 atoms, 18 k-points): 53 s and 97 s (spin-polarised) on 4 vCPUs (Intel Xeon).", "r²SCAN+rVV10 relaxation (14 atoms, 18 k-points, 8 steps): 3.9 min on 4 vCPUs (Intel Xeon).", "r²SCAN+rVV10 relaxation (14 atoms, 100 k-points, 2 steps): 41 s on 16 vCPUs (Intel Xeon).", "r²SCAN+rVV10 single point with band energies (14 atoms, 18 k-points, bands at 44 k-points): 27 s on 16 vCPUs (Intel Xeon).", "r²SCAN+rVV10 single point with band energies, 2 runs (14 atoms, 18 k-points): 66 s (bands at 16 k-points) and 66 s (bands at 12 k-points) on 4 vCPUs (Intel Xeon).", "r²SCAN+rVV10+SOC single point with band energies, 2 runs (14 atoms, 18 k-points): 41 s (bands at 9 k-points) and 8.5 min (with a search for the band edges over many further k-points) on 16 vCPUs.", "Together these used 3.3 vCPU-hours."]}}